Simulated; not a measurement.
{"material": "amorphous Si₃₈Sc₂₇Ta₂₇Al₈ oxynitride with 23% N", "family": "silicate, aluminate and oxynitride glasses", "design": {"Al": 8, "Mg": 0, "Sr": 0, "La": 0, "Y": 0, "Sc": 27, "Ta": 27, "Ti": 0, "nitrogen": 23}, "nominal_atomic_percent": {"Si": 13.78, "Sc": 9.79, "Ta": 9.79, "Al": 2.9, "O": 49.08, "N": 14.66}, "method": "One small cell of this glass, which a learned potential quenched from the melt. r²SCAN in the DFT code relaxed the atoms without spin, in a cell whose volume the potential had set, and HSE06 was run on the result. A gap lies between a cell's highest filled and lowest empty levels at Γ, so tail and defect states count. The formation energy is from the elements' crystals and O₂ and N₂ molecules, with no correction. The quench is many orders of magnitude faster than any real melt's, and the glass has no hydrogen or pores, so a deposited film may be denser or lighter. This composition may crystallise, unmix or lose nitrogen when it is really melted.", "check_against_measurements": "None of these values has been checked against measurements.", "atoms_in_the_cell": {"Al": 2, "N": 11, "O": 39, "Sc": 7, "Si": 11, "Ta": 8}, "shows_crystalline_order": false, "formation_energy_ev_per_atom": -2.66, "r2scan_gap_ev": 2.956, "hse06_gap_ev": 3.939, "relaxation": {"converged": true, "steps": 6, "energy_change_ev": -0.225, "largest_force_left_ev_per_angstrom": 0.061}, "structure_from_the_learned_potential": {"cubic_cell_side_angstrom": 10.121, "positions_angstrom": {"Al": [[0.536, 8.788, 4.805], [0.887, 2.149, 9.461]], "N": [[2.055, 4.786, 6.499], [3.647, 3.678, 1.245], [8.717, 5.312, 8.024], [7.238, 7.612, 3.2], [4.867, 5.505, 4.918], [2.246, 2.236, 7.824], [3.908, 7.261, 7.264], [2.416, 6.25, 1.111], [9.168, 9.383, 1.639], [5.139, 1.503, 1.515], [2.045, 2.662, 4.998]], "O": [[8.233, 1.445, 6.824], [2.298, 8.929, 0.925], [9.966, 3.03, 3.431], [7.861, 6.593, 0.443], [4.3, 7.775, 2.307], [9.699, 5.651, 3.901], [10.028, 4.949, 1.534], [7.026, 0.21, 2.93], [2.682, 9.696, 7.793], [4.369, 3.253, 6.348], [1.558, 4.175, 9.61], [6.113, 6.38, 8.495], [3.717, 0.527, 4.87], [7.658, 0.128, 9.594], [2.704, 1.343, 10.103], [5.999, 5.467, 2.41], [7.56, 8.35, 7.321], [4.423, 7.998, 4.866], [8.855, 9.257, 4.418], [0.799, 7.992, 3.079], [2.621, 1.402, 2.561], [9.752, 3.883, 6.269], [4.756, 0.787, 8.324], [6.256, 10.03, 5.579], [5.624, 2.964, 4.011], [7.902, 3.626, 1.821], [4.341, 7.744, 9.869], [10.02, 9.253, 6.497], [1.182, 0.164, 4.085], [9.344, 8.272, 9.225], [0.212, 2.264, 1.037], [3.871, 5.272, 9.171], [6.867, 2.953, 8.925], [9.734, 3.055, 8.599], [6.881, 3.934, 6.132], [0.992, 6.625, 8.262], [2.115, 5.377, 3.895], [0.315, 0.319, 9.526], [1.758, 7.693, 5.544]], "Sc": [[1.008, 10.021, 1.912], [8.013, 5.839, 2.205], [6.125, 1.272, 9.732], [5.75, 3.545, 2.013], [0.973, 8.632, 8.081], [5.477, 0.927, 3.738], [4.412, 9.311, 6.442]], "Si": [[9.055, 9.657, 10.093], [3.331, 7.719, 1.005], [9.522, 3.365, 1.883], [3.538, 2.011, 1.295], [5.451, 3.956, 5.341], [2.394, 1.225, 4.219], [8.058, 9.114, 2.914], [4.551, 6.66, 8.68], [2.892, 4.804, 0.265], [3.145, 0.987, 8.476], [2.745, 3.154, 6.507]], "Ta": [[7.918, 6.882, 8.723], [0.575, 4.843, 7.988], [8.047, 3.325, 7.555], [1.056, 6.222, 2.574], [3.186, 6.44, 5.751], [5.463, 6.964, 3.553], [8.061, 9.782, 6.218], [0.674, 4.138, 4.762]]}}, "structure_relaxed_by_dft": {"cubic_cell_side_angstrom": 10.121, "positions_angstrom": {"Al": [[0.549, 8.803, 4.848], [0.886, 2.149, 9.44]], "N": [[2.066, 4.798, 6.493], [3.654, 3.681, 1.244], [8.714, 5.309, 8.052], [7.225, 7.598, 3.227], [4.864, 5.507, 4.93], [2.234, 2.243, 7.811], [3.916, 7.268, 7.294], [2.412, 6.237, 1.11], [9.189, 9.335, 1.639], [5.154, 1.514, 1.486], [2.026, 2.677, 4.967]], "O": [[8.184, 1.423, 6.891], [2.282, 8.922, 0.929], [9.994, 3.046, 3.405], [7.884, 6.607, 0.459], [4.289, 7.79, 2.312], [9.691, 5.628, 3.869], [10.009, 4.972, 1.52], [7.078, 0.216, 2.935], [2.687, 9.707, 7.802], [4.347, 3.213, 6.33], [1.572, 4.167, 9.59], [6.133, 6.406, 8.507], [3.734, 0.56, 4.831], [7.658, 0.102, 9.638], [2.716, 1.357, 10.082], [5.968, 5.46, 2.401], [7.545, 8.389, 7.321], [4.373, 7.992, 4.86], [8.87, 9.223, 4.427], [0.829, 7.979, 3.134], [2.623, 1.395, 2.538], [9.74, 3.949, 6.263], [4.77, 0.816, 8.304], [6.242, 10.021, 5.544], [5.622, 2.973, 3.993], [7.902, 3.624, 1.838], [4.335, 7.758, 9.878], [10.019, 9.283, 6.511], [1.203, 0.157, 4.077], [9.337, 8.268, 9.187], [0.195, 2.292, 1.004], [3.899, 5.263, 9.172], [6.876, 2.957, 8.976], [9.728, 3.029, 8.571], [6.842, 3.882, 6.171], [1.019, 6.606, 8.294], [2.095, 5.394, 3.87], [0.313, 0.307, 9.525], [1.759, 7.717, 5.6]], "Sc": [[1.019, 9.979, 1.94], [7.982, 5.823, 2.212], [6.125, 1.231, 9.729], [5.766, 3.524, 1.999], [0.971, 8.657, 8.074], [5.516, 0.919, 3.713], [4.398, 9.317, 6.361]], "Si": [[9.069, 9.632, 10.094], [3.318, 7.711, 1.014], [9.528, 3.394, 1.865], [3.547, 2.013, 1.283], [5.427, 3.949, 5.346], [2.399, 1.247, 4.192], [8.076, 9.089, 2.928], [4.56, 6.661, 8.706], [2.902, 4.802, 0.258], [3.163, 1.011, 8.453], [2.724, 3.147, 6.477]], "Ta": [[7.932, 6.872, 8.749], [0.6, 4.856, 7.989], [8.022, 3.307, 7.594], [1.052, 6.229, 2.574], [3.198, 6.459, 5.794], [5.453, 6.945, 3.549], [8.04, 9.779, 6.232], [0.645, 4.169, 4.738]]}}, "run_times": ["a learned potential's quench at 7 K/ps in LAMMPS, 4 melts to a run, 4 runs (400 to 403 atoms): 3,195 to 3,935 s each on 4 vCPUs (AMD EPYC).", "a learned potential's quench of 6 small cells in LAMMPS (80 atoms): 188 s on 4 vCPUs (AMD EPYC).", "r²SCAN relaxation, 6 runs (77 to 80 atoms): 20 to 128 s each on 16 vCPUs (AMD EPYC, Intel Xeon).", "r²SCAN single point, 6 runs (77 to 80 atoms): 9 to 13 s each on 16 vCPUs (AMD EPYC, Intel Xeon).", "HSE06 single point, 6 runs (77 to 80 atoms): 15 to 26 s each on 16 vCPUs (AMD EPYC, Intel Xeon)."]}